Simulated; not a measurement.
{"material": "Pnma MoO₃(100) on P2₁/m Zn₃Mo₂O₉(001)", "family": "junctions of semiconductors and insulators", "design": {"substrate": "Zn3Mo2O9", "film": "MoO3", "fit": 1}, "method": "One abrupt interface between two stoichiometric slabs in vacuum, at 0 K, with the film strained to the substrate. Indices are on the axes of each space group's standard setting. Each crystal was relaxed beforehand in r²SCAN+rVV10 in VASP. The learned potential PET-MAD ranked its faces and endings, and with D3 chose the arrangement, and but for magnetic metals and some other magnets set the film's thinning and inner displacements and each slab's far face, which DFT holds as they are. r²SCAN+rVV10 in our DFT code (PAW, 480 eV, dipole correction) relaxed up to 6 Å on each side of the interface, and the same atoms of each slab alone, for up to three pairs of endings. The values are those of the pair with the highest work of separation less the cost of its two cuts, which is the potential's less what the bare slabs gain in DFT. Band edges are those of the unstrained bulk crystals in HSE06, plus any spin–orbit shift from r²SCAN in VASP, lined up by the atoms' potentials in each slab's middle, and followed to the interface along any field there.", "check_against_measurements": {"summary": "The valence offsets were compared with published measurements on 103 pairs, whatever face was measured, and the conduction offsets on 40, many of them derived from measured gaps. They were 0.91 and 0.93 eV off (root mean square). Half of the valence offsets were within 0.38 eV, but 19 missed by over 1 eV, and the worst by 3.9 eV. Sorted afterwards, those with a face that is said to be made neutral by a partly filled plane, or with a warning of a field, did no better than predicting no change, and those with a gap of over 6 eV were about 1.2 eV off. The work and the dipole are unchecked. About a fifth of the library was added after this comparison: most of its magnets, ordered alloys and semimetals, every crystal of over 24 atoms, and those with Pr, Nd or a noble gas.", "properties": {"valence offset": {"bar": "missed, with a mean error in a change of 0.92 eV, against a bar of 0.35 and 1.76 for predicting no change", "least_change_taken_as_resolved": "0.95 eV"}, "conduction offset": {"bar": "missed, with a mean error in a change of 0.70 eV, against a bar of 0.35 and 1.42 for predicting no change", "least_change_taken_as_resolved": "0.95 eV"}}}, "warnings": ["Only those faces of Zn₃Mo₂O₉ that have small cells were tried, so it may have one of lower energy.", "Nothing tests how far the two crystals would react in time, or whether this interface could be grown. Other faces, endings or oxygen contents can give very different values."], "substrate": {"formula": "Zn3Mo2O9", "space_group": "P2_1/m", "lattice_lengths_A": [7.721, 7.091, 8.348], "face": "(001)", "cells_in_the_ending": 1, "outer_planes_before_relaxing": "Zn₂O₂, O at 1.2 Å, Zn₂O₄ at 1.6 Å, Mo₂O at 2.1 Å", "on_the_relaxed_bare_face": "each element's outermost atom lies at a depth of 0.0 Å for O, 0.2 Å for Zn and 2.1 Å for Mo", "hse06_gap_eV": 4.4, "r2scan_rvv10_gap_without_spin_orbit_coupling_eV": 3.17, "spin_orbit_coupling_included": true, "bare_ionisation_energy_eV": 7.3, "bare_electron_affinity_eV": 2.9}, "film": {"formula": "MoO3", "space_group": "Pnma", "lattice_lengths_A": [13.616, 3.687, 3.901], "face": "(100)", "cells_in_the_ending": 1, "outer_planes_before_relaxing": "O, MoO at 1.8 Å, O at 2.2 Å", "on_the_relaxed_bare_face": "each element's outermost atom lies at a depth of 0.0 Å for O and 1.7 Å for Mo", "note": "The lattice lengths are the unstrained crystal's, and the bare levels the strained film's.", "hse06_gap_eV": 3.2, "r2scan_rvv10_gap_without_spin_orbit_coupling_eV": 2.25, "spin_orbit_coupling_included": true, "bare_ionisation_energy_eV": 9.62, "bare_electron_affinity_eV": 6.42}, "fit": "4 cells of MoO₃(100) on 1 of Zn₃Mo₂O₉(001), with [010] along [010], in 54.8 Å² and 180 atoms; the film is strained by −1.0% and −3.8% in the plane and +3.9% along its normal", "values": {"valence_offset_eV": -2.01, "conduction_offset_eV": -3.21, "work_of_separation_J_per_m2": 0.33, "shortest_distance_across_A": 2.53, "interface_dipole_eV": 0.31, "alignment": "staggered (type II), with the lower conduction edge in MoO₃ and the higher valence edge in Zn₃Mo₂O₉"}, "standard_errors": {"work_of_separation_J_per_m2": 0.02, "valence_offset_eV": 0.69, "conduction_offset_eV": 0.69, "interface_dipole_eV": 0.16, "shortest_distance_across_A": 0.12}, "definitions": {"valence_offset_eV": "The film's valence edge less the substrate's.", "conduction_offset_eV": "The film's conduction edge less the substrate's.", "work_of_separation_J_per_m2": "The energy to part the interface into two relaxed slabs, with the film still strained.", "shortest_distance_across_A": "The shortest distance between an atom of the substrate and one of the film.", "interface_dipole_eV": "How far joining raises the film's levels against the substrate's, from where a common vacuum level puts them.", "standard_errors": "Rough allowances for tied endings, a field in a slab, charge in r²SCAN's bands or a semimetal's gap on the k-mesh. They aren't statistical, and leave out the method's own error."}, "search": ["the learned potential PET-MAD, with D3's dispersion, relaxed 48 placings of 3 pairs of endings, and has a work of separation of 0.47 J/m² for this one", "Zn₃Mo₂O₉ ends, before relaxing and in one cell of its face, in Zn₂O₂, O at 1.2 Å, Zn₂O₄ at 1.6 Å, Mo₂O at 2.1 Å", "MoO₃ ends, before relaxing and in one cell of its face, in O, MoO at 1.8 Å, O at 2.2 Å"], "other_endings": ["in the same DFT with Zn₃Mo₂O₉ ending in O₂, Mo₂O at 1.9 Å, Zn₂O₄ at 2.4 Å, O at 2.8 Å (the cut goes through a plane of O₃, and leaves it partly filled, with O₂), which ranks 0.01 J/m² behind: valence offset −0.63 eV, conduction offset −1.83 eV, dipole +0.07 eV and work of separation 0.29 J/m², with a bare ionisation energy of 8.93 eV for Zn₃Mo₂O₉ and O–O nearest across (its joined cell's furthest atom, of O, moved 0.57 Å)", "in the same DFT with Zn₃Mo₂O₉ ending in O, Zn₂O₄ at 0.4 Å, Mo₂O at 0.9 Å, O₂ at 2.4 Å, which ranks 0.03 J/m² behind: valence offset −2.03 eV, conduction offset −3.24 eV, dipole −0.01 eV and work of separation 0.30 J/m², with a bare ionisation energy of 7.60 eV for Zn₃Mo₂O₉ and O–Zn nearest across (its joined cell's furthest atom, of O, moved 0.31 Å)", "another pair of endings ties with the first, in this ranking or in the potential's alone, so its values could have come first"], "bonding": "shortest distance across 2.53 Å (O–Zn, the film's atom first); contacts within 1.17 times their covalent radii and 0.7 Å of both atoms' shortest: none", "structure": {"cell_A": [[7.091, 0.0, 0.0], [0.0, 7.721, 0.0], [0.0, 0.0, 57.6]], "symbols": "O O O Zn O O Zn O Mo Mo O O O O Mo Mo O Zn O O Zn O O O O Zn Zn O O O O Zn O O Zn O Mo Mo O O O O Mo Mo O Zn O O Zn O O O O Zn Zn O O O O Zn O O Zn O Mo Mo O O O O Mo Mo O Zn O O Zn O O O O Zn Zn O O Mo O O O O Mo O O Mo O O O O Mo O O Mo O O O O Mo O O Mo O O O O Mo O O Mo O O O O Mo O O Mo O O O O Mo O O Mo O O O O Mo O O Mo O O O O Mo O O Mo O O O O Mo O O Mo O O O O Mo O O Mo O O O O Mo O O Mo O O O O Mo O", "substrate_atoms": 84, "positions_from_the_learned_potential_A": [[5.32, 0.2, 7.2], [0.25, 2.4, 7.55], [3.29, 2.39, 7.55], [5.32, 2.04, 7.73], [6.84, 5.53, 7.56], [3.79, 5.53, 7.55], [1.77, 5.8, 7.89], [1.77, 7.71, 7.78], [5.32, 6.35, 8.0], [1.77, 1.7, 8.19], [5.31, 2.27, 9.63], [1.78, 5.02, 9.65], [5.32, 6.63, 9.74], [1.78, 1.82, 9.95], [5.32, 2.5, 11.35], [1.77, 5.43, 11.36], [5.33, 4.22, 11.65], [5.32, 6.16, 11.63], [0.34, 6.39, 11.78], [3.2, 6.39, 11.78], [1.77, 1.99, 11.9], [6.76, 1.72, 12.04], [3.88, 1.73, 12.05], [1.77, 3.92, 12.26], [5.32, 7.02, 13.4], [3.55, 0.07, 13.44], [0.0, 0.07, 13.44], [1.77, 0.83, 13.49], [5.32, 3.94, 14.62], [0.34, 6.18, 14.92], [3.2, 6.18, 14.92], [5.32, 5.86, 14.96], [6.75, 1.47, 15.09], [3.89, 1.47, 15.09], [1.77, 1.77, 15.2], [1.77, 3.69, 15.37], [5.32, 2.43, 15.53], [1.77, 5.43, 15.67], [5.32, 6.0, 16.9], [1.77, 1.16, 17.06], [5.32, 2.8, 17.25], [1.77, 5.68, 17.4], [5.32, 6.25, 18.64], [1.77, 1.53, 18.77], [5.32, 0.27, 18.93], [5.32, 2.19, 19.11], [0.34, 2.49, 19.22], [3.21, 2.49, 19.22], [1.77, 5.82, 19.34], [6.75, 5.5, 19.38], [3.89, 5.5, 19.38], [1.77, 0.02, 19.68], [5.32, 3.13, 20.82], [3.55, 3.89, 20.86], [0.0, 3.89, 20.86], [1.77, 4.66, 20.91], [5.32, 0.04, 22.04], [0.34, 2.29, 22.34], [3.2, 2.29, 22.34], [5.32, 1.97, 22.38], [6.75, 5.3, 22.51], [3.89, 5.3, 22.51], [1.77, 5.59, 22.62], [1.77, 7.52, 22.79], [5.32, 6.25, 22.95], [1.77, 1.53, 23.09], [5.31, 2.24, 24.28], [1.78, 4.87, 24.42], [5.32, 6.62, 24.65], [1.77, 1.77, 24.81], [5.32, 2.39, 26.03], [1.77, 5.27, 26.14], [5.33, 4.09, 26.45], [5.32, 6.01, 26.56], [0.33, 6.23, 26.53], [3.22, 6.22, 26.53], [1.77, 1.89, 26.81], [6.77, 1.62, 26.69], [3.87, 1.62, 26.7], [1.77, 3.8, 27.08], [5.32, 7.16, 28.09], [3.54, 7.7, 28.1], [0.01, 7.7, 28.1], [1.77, 0.56, 28.18], [5.31, 2.29, 50.4], [5.31, 2.43, 48.74], [5.31, 4.16, 48.49], [7.08, 2.12, 48.12], [5.31, 6.05, 46.18], [7.08, 4.01, 45.82], [7.08, 5.74, 45.56], [7.09, 5.86, 43.89], [5.32, 3.93, 43.21], [5.31, 3.79, 41.54], [5.31, 5.93, 41.3], [7.08, 4.11, 40.93], [5.31, 4.03, 39.09], [7.08, 2.21, 38.73], [7.09, 4.35, 38.48], [7.08, 4.21, 36.81], [5.31, 2.28, 36.15], [5.31, 2.4, 34.49], [5.32, 4.13, 34.21], [0.0, 2.09, 33.85], [5.31, 6.13, 31.79], [6.97, 3.99, 31.62], [0.0, 5.7, 31.3], [0.16, 5.73, 29.62], [5.31, 6.15, 50.4], [5.31, 6.29, 48.74], [5.31, 0.3, 48.49], [7.08, 5.98, 48.12], [5.31, 2.19, 46.18], [7.08, 0.15, 45.82], [7.08, 1.88, 45.56], [7.09, 2.0, 43.89], [5.32, 0.07, 43.21], [5.31, 7.65, 41.54], [5.31, 2.07, 41.3], [7.08, 0.25, 40.93], [5.31, 0.17, 39.09], [7.08, 6.07, 38.73], [7.09, 0.48, 38.48], [7.08, 0.35, 36.81], [5.31, 6.14, 36.15], [5.31, 6.27, 34.49], [5.3, 0.28, 34.23], [7.08, 5.99, 33.84], [5.31, 2.03, 31.95], [0.1, 0.13, 31.4], [7.08, 1.87, 31.28], [6.93, 2.13, 29.63], [1.76, 2.29, 50.4], [1.76, 2.43, 48.74], [1.76, 4.16, 48.49], [3.54, 2.12, 48.12], [1.76, 6.05, 46.18], [3.54, 4.01, 45.82], [3.54, 5.74, 45.56], [3.54, 5.86, 43.89], [1.77, 3.93, 43.21], [1.77, 3.79, 41.54], [1.77, 5.93, 41.3], [3.54, 4.11, 40.93], [1.77, 4.03, 39.09], [3.54, 2.21, 38.73], [3.54, 4.35, 38.48], [3.54, 4.21, 36.81], [1.77, 2.28, 36.15], [1.77, 2.41, 34.49], [1.76, 4.14, 34.23], [3.53, 2.11, 33.85], [1.77, 5.94, 31.95], [3.65, 3.99, 31.61], [3.53, 5.7, 31.29], [3.37, 5.75, 29.62], [1.76, 6.15, 50.4], [1.76, 6.29, 48.74], [1.76, 0.3, 48.49], [3.54, 5.98, 48.12], [1.76, 2.19, 46.18], [3.54, 0.15, 45.82], [3.54, 1.88, 45.56], [3.54, 2.0, 43.89], [1.77, 0.07, 43.21], [1.77, 7.65, 41.54], [1.77, 2.07, 41.3], [3.54, 0.25, 40.93], [1.77, 0.17, 39.09], [3.54, 6.07, 38.73], [3.54, 0.48, 38.48], [3.54, 0.35, 36.81], [1.77, 6.14, 36.15], [1.77, 6.27, 34.49], [1.77, 0.27, 34.21], [3.55, 5.97, 33.84], [1.77, 2.25, 31.83], [3.43, 0.13, 31.41], [3.55, 1.87, 31.28], [3.7, 2.12, 29.63]], "relaxed_positions_A": [[5.32, 0.2, 7.2], [0.25, 2.4, 7.55], [3.29, 2.39, 7.55], [5.32, 2.04, 7.73], [6.84, 5.53, 7.56], [3.79, 5.53, 7.55], [1.77, 5.8, 7.89], [1.77, 7.71, 7.78], [5.32, 6.35, 8.0], [1.77, 1.7, 8.19], [5.31, 2.27, 9.63], [1.78, 5.02, 9.65], [5.32, 6.63, 9.74], [1.78, 1.82, 9.95], [5.32, 2.5, 11.35], [1.77, 5.43, 11.36], [5.33, 4.22, 11.65], [5.32, 6.16, 11.63], [0.34, 6.39, 11.78], [3.2, 6.39, 11.78], [1.77, 1.99, 11.9], [6.76, 1.72, 12.04], [3.88, 1.73, 12.05], [1.77, 3.92, 12.26], [5.32, 7.02, 13.4], [3.55, 0.07, 13.44], [0.0, 0.07, 13.44], [1.77, 0.83, 13.49], [5.32, 3.94, 14.62], [0.34, 6.18, 14.92], [3.2, 6.18, 14.92], [5.32, 5.86, 14.96], [6.75, 1.47, 15.09], [3.89, 1.47, 15.09], [1.77, 1.77, 15.2], [1.77, 3.69, 15.37], [5.32, 2.43, 15.53], [1.77, 5.43, 15.67], [5.32, 6.0, 16.9], [1.77, 1.16, 17.06], [5.32, 2.8, 17.25], [1.77, 5.68, 17.4], [5.32, 6.25, 18.64], [1.77, 1.53, 18.77], [5.32, 0.27, 18.93], [5.32, 2.19, 19.11], [0.34, 2.49, 19.22], [3.21, 2.49, 19.22], [1.77, 5.82, 19.34], [6.75, 5.5, 19.38], [3.89, 5.5, 19.38], [1.77, 0.02, 19.68], [5.32, 3.13, 20.82], [3.55, 3.89, 20.86], [0.0, 3.89, 20.86], [1.77, 4.66, 20.91], [5.32, 0.04, 22.04], [0.34, 2.29, 22.34], [3.2, 2.29, 22.34], [5.32, 1.97, 22.38], [6.75, 5.3, 22.51], [3.89, 5.3, 22.51], [1.77, 5.59, 22.62], [1.77, 7.52, 22.79], [5.32, 6.25, 22.95], [1.77, 1.53, 23.09], [5.32, 2.27, 24.29], [1.77, 4.89, 24.45], [5.32, 6.62, 24.66], [1.77, 1.79, 24.82], [5.32, 2.42, 26.03], [1.77, 5.29, 26.16], [5.32, 4.12, 26.47], [5.32, 6.05, 26.55], [0.34, 6.26, 26.56], [3.21, 6.26, 26.56], [1.77, 1.91, 26.78], [6.76, 1.63, 26.7], [3.87, 1.63, 26.7], [1.77, 3.82, 27.12], [5.32, 7.15, 28.15], [3.54, 7.74, 28.04], [0.0, 7.74, 28.04], [1.77, 0.62, 28.25], [5.31, 2.28, 50.27], [5.31, 2.42, 48.61], [5.31, 4.15, 48.36], [7.08, 2.11, 48.0], [5.31, 6.04, 46.05], [7.08, 4.0, 45.69], [7.09, 5.73, 45.43], [7.09, 5.85, 43.77], [5.32, 3.92, 43.09], [5.31, 3.78, 41.42], [5.32, 5.92, 41.18], [7.09, 4.1, 40.81], [5.32, 4.02, 38.96], [7.09, 2.2, 38.61], [7.09, 4.33, 38.35], [7.09, 4.2, 36.68], [5.32, 2.27, 36.03], [5.32, 2.41, 34.36], [5.32, 4.15, 34.11], [0.01, 2.09, 33.75], [5.32, 6.13, 31.8], [6.99, 4.0, 31.6], [0.01, 5.72, 31.28], [0.17, 5.77, 29.62], [5.31, 6.14, 50.27], [5.31, 6.28, 48.61], [5.31, 0.29, 48.36], [7.08, 5.97, 48.0], [5.31, 2.18, 46.05], [7.08, 0.14, 45.69], [7.09, 1.87, 45.43], [7.09, 1.99, 43.77], [5.32, 0.06, 43.09], [5.31, 7.64, 41.42], [5.32, 2.06, 41.18], [7.09, 0.24, 40.81], [5.32, 0.16, 38.96], [7.09, 6.06, 38.61], [7.09, 0.47, 38.35], [7.09, 0.34, 36.68], [5.32, 6.13, 36.03], [5.31, 6.28, 34.37], [5.31, 0.29, 34.14], [7.08, 5.99, 33.75], [5.32, 2.08, 31.97], [0.09, 0.14, 31.41], [7.08, 1.89, 31.28], [6.91, 2.13, 29.63], [1.76, 2.28, 50.27], [1.76, 2.42, 48.61], [1.77, 4.15, 48.36], [3.54, 2.11, 48.0], [1.77, 6.04, 46.05], [3.54, 4.0, 45.69], [3.54, 5.73, 45.43], [3.54, 5.85, 43.77], [1.77, 3.92, 43.09], [1.77, 3.78, 41.42], [1.77, 5.92, 41.18], [3.54, 4.1, 40.81], [1.77, 4.02, 38.96], [3.54, 2.2, 38.61], [3.54, 4.33, 38.35], [3.54, 4.2, 36.68], [1.77, 2.27, 36.03], [1.77, 2.42, 34.37], [1.76, 4.15, 34.13], [3.53, 2.1, 33.75], [1.77, 5.98, 31.95], [3.64, 4.0, 31.59], [3.53, 5.72, 31.28], [3.38, 5.78, 29.62], [1.76, 6.14, 50.27], [1.76, 6.28, 48.61], [1.77, 0.29, 48.36], [3.54, 5.97, 48.0], [1.77, 2.18, 46.05], [3.54, 0.14, 45.69], [3.54, 1.87, 45.43], [3.54, 1.99, 43.77], [1.77, 0.06, 43.09], [1.77, 7.64, 41.42], [1.77, 2.06, 41.18], [3.54, 0.24, 40.81], [1.77, 0.16, 38.96], [3.54, 6.06, 38.61], [3.54, 0.47, 38.35], [3.54, 0.34, 36.68], [1.77, 6.13, 36.03], [1.77, 6.28, 34.36], [1.78, 0.29, 34.11], [3.55, 5.97, 33.75], [1.77, 2.26, 31.83], [3.46, 0.14, 31.42], [3.55, 1.89, 31.28], [3.72, 2.12, 29.64]], "largest_force_eV_per_A": 0.136}, "run_times": ["structure search with the learned potential PET-MAD and D3 (180 atoms): 997 s on 16 vCPUs (AMD EPYC).", "r²SCAN+rVV10 potentials and edges of a bulk crystal in our DFT code, 2 runs (16 to 28 atoms): 6 to 9 s each on 16 vCPUs (AMD EPYC).", "HSE06 band edges of a bulk crystal in our DFT code (28 atoms): 12 s on 60 vCPUs (AMD EPYC).", "HSE06 band edges of a bulk crystal in our DFT code (16 atoms): 13 s on 16 vCPUs (Intel Xeon).", "r²SCAN+rVV10 relaxation of a slab in our DFT code, 7 runs (84 to 180 atoms): 52 to 1,190 s each on 16 vCPUs (AMD EPYC).", "r²SCAN+rVV10 single point of a slab in our DFT code, 7 runs (84 to 180 atoms): 41 to 318 s each on 16 vCPUs (AMD EPYC)."]}